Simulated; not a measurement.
{"formula": "CmTiO4", "space_group": "P2/c", "property": "Bader charges", "method": {"name": "r²SCAN, with Bader's analysis of the density", "program": "our DFT code", "known_error": "In our tests on over 100 crystals, our DFT code's and VASP's mean charges of an element differed by 0.01 e in the median, and by about 0.3 e at most, in perchlorates, where our DFT code's match a calculation with all the electrons."}, "notes": ["Sites are numbered by element in the order of the structure's list, and are given only where an element's atoms differ by 0.05 e or more.", "A Bader charge is not an oxidation state: in a salt it's usually smaller, and in an alloy it also counts how the atoms share the space.", "Our own script averages the atoms' charges, and gives any maximum of the density on a bond between two like atoms of a non-metal or metalloid to those atoms.", "Electrons between the atoms, as in an electride, count as an atom's unless the density has a maximum there.", "The values leave out spin–orbit coupling.", "The remaining notes are on the crystal's structure and ground state.", "Nearly all the compounds of Cm from which the hull is built are copies of like elements' compounds, so a missing competing phase is likelier than usual.", "A partly filled 5f shell has several states in r²SCAN, and a calculation can end in one that is up to 0.1 eV per atom above the lowest, with another gap and another ranking of the magnetic orders.", "The ground state's moments on curium are the spins alone, without the orbital moments that spin–orbit coupling brings. The real moments on curium, and their order, may be quite different, or they may vanish.", "Without a U, r²SCAN can turn an insulating oxide or halide with moments into a metal.", "r²SCAN can choose the wrong magnetic order in a metal."], "structure": {"cell": {"a": 5.062, "b": 5.459, "c": 5.286, "beta": 98.18}, "sites": [["Cm", "2e", 0, 0.2225, 0.25], ["Ti", "2f", 0.5, 0.6684, 0.25], ["O", "4g", 0.248, 0.0952, 0.6131], ["O", "4g", 0.2734, 0.4339, 1.0038]], "relaxed_in": "r²SCAN", "starting_structure": "a guess, made by putting other elements into another crystal's structure, with its cell estimated from like compounds, by learned potentials and a fit to DFT's volumes"}, "values": {"mean_charges_e": {"Cm": 2.34, "Ti": 2.33, "O": -1.17}, "charges_of_unlike_sites_e": {"O1": -1.12, "O2": -1.22}, "mean_basin_volumes_Å3": {"Cm": 15.1, "Ti": 7.0, "O": 12.6}}, "ground_state": {"method": "r²SCAN", "program": "our DFT code", "energy_above_hull_meV_per_atom": 104, "magnetic_order": "ferromagnetic"}, "notes_on_the_results": {"notes": ["The remaining notes are on the crystal's structure and ground state.", "r²SCAN puts the filled 5f levels of curium too high and the empty ones too low, which can close a gap, and then makes its magnetic order unreliable."]}, "run_times": {"this_property": ["Our DFT code, r²SCAN single point with Bader charges (12 atoms, 660 k-points, spin-polarised): 1.8 min on 16 vCPUs (Intel Xeon)."]}}